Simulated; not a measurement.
{"property": "how strain changes a point defect's energies", "host": "α-quartz", "formula": "SiO2", "defect": "Ge on a site of Si paired with an interstitial H", "symbol": "Ge_Si–H_i", "method": "Plane-wave PAW DFT, in a supercell of 144 sites with one k-point away from Γ, Gaussian smearing of 0.01 eV and no symmetry, at 0 K and without vibrations, dispersion or spin–orbit coupling. Each charge starts from its own lowest site, structure and spin, which a search of many sites, rebonded shapes and random moves had found in r²SCAN and HSE06, without strain and with an older build. HSE06 relaxed the atoms to 0.005 eV/Å without strain, and to 0.01 at each strain of the series. DD-r²SCAN and r²SCAN each moved the atoms again, without strain. Each method has its own lattice and elastic constants, and its cutoff's middle is 510 eV in HSE06, 570 eV in DD-r²SCAN and 570 eV in r²SCAN. DD-r²SCAN is a dielectric-dependent global hybrid on r²SCAN, whose 41.7% of exact exchange is the inverse of r²SCAN's optical permittivity. G₀W₀ gives only the slope of the host's gap, on r²SCAN's orbitals and lattice and among 4×4×2 k-points, and warned that its gap or screening isn't converged. Each relaxed cell was searched for lower electronic states. A strained one starts from the unstrained structure and magnetic order, so another form may come lower under strain. Dipoles come from the stress less the perfect supercell's, averaged over the defect's own symmetry. Charged formation energies have Kumagai and Oba's correction, with r²SCAN's static permittivity and its slope in the strain. Their dipoles take the band edge's own slope, in place of the program's estimated offset.", "known_error": "Against measurements, and as a share of their mean size, HSE06 missed the volumes of 12 dopants in Si, Ge, GaAs and diamond by 20% on average, the pressure shifts of 16 levels in Si, Ge, GaAs and InP by 19%, and the traceless dipoles of 6 defects in Si and diamond by 26%, with every clear sign right. Most of those levels' shifts are largely the band's own. No other host was checked, and so no oxide or nitride.", "definitions": "Strain and stress are positive in tension. The conventional cell's a lies along x and its b in the plane of x and y, and tensors are listed as xx, yy, zz, yz, xz and xy. The elastic dipole is minus the formation energy's slope in the strain, with the atoms' chemical potentials fixed. The relaxation volume is that energy's slope in the pressure, where 1 Å³ is 6.24 meV/GPa. It's the crystal's change of volume at a fixed number of sites. An atom's listed neighbours are only its nearest, and may leave out bonds that are over about a tenth longer. A charged defect's values depend on where its electrons go, and have the Fermi level tied to the valence band's top unless they name the conduction band. Where a strain splits either edge, dipoles and slopes take its mean, while the series takes the highest valence state and the lowest conduction one. Under biaxial strain the crystal is a film on the named plane with a free face, and under uniaxial stress a bar along the named direction with free sides, both by linear elasticity. Slopes are for the printed orientation under each equivalent plane or direction. The series takes at each sign the one that lowers the energy most, as if the defect could turn. Each charge is oriented and turned by itself, so the difference of two charges' printed slopes needn't be a level's. The values hold only for the printed form and its copies under the host's symmetry. Any form on an unlike site or along an unlike bond wasn't strained, though it can lie close in energy and have slopes of the other sign.", "notes": ["In this host relaxation volumes, and the slopes that follow from them, can depend on the supercell's size. In r²SCAN a larger supercell changed 5 of 14 tested states' relaxation volumes in this host by 12 to 26%.", "A charged state's volume from the pressure series' energies is rough in this host. A level that involves a strongly relaxed state can depend on the cell. "], "host_crystal": {"space_group": "P3_221", "a_b_c_Å": {"HSE06": [4.982, 4.982, 5.467], "DD-r²SCAN": [4.904, 4.904, 5.392], "r²SCAN": [4.919, 4.919, 5.416]}, "volume_per_atom_Å3": {"HSE06": 13.06, "DD-r²SCAN": 12.48, "r²SCAN": 12.61}, "bulk_modulus_GPa": {"HSE06": 32, "DD-r²SCAN": 36, "r²SCAN": 38}, "elastic_constants_in_HSE06_GPa": {"C11": 87, "C12": -3, "C13": 7, "C14": 20, "C24": -20, "C33": 94, "C44": 55, "C56": 20, "C66": 45}, "band_gap_eV": {"HSE06": 7.7, "DD-r²SCAN": 10.63, "r²SCAN": 6.61}, "gap_under_pressure_meV_per_GPa": {"HSE06": 105.0, "DD-r²SCAN": 129.0, "r²SCAN": 93.1, "G₀W₀": 77.2}, "dipole_to_add_per_unit_charge_for_the_conduction_band_in_HSE06_eV": [3.5, 3.5, 3.0, 0.0, 0.0, 0.0]}, "states": [{"charge": 1, "net_spin_μB": 0, "structure_in_HSE06": {"point_group_within_0.1_Å": "1", "in_words": "One Ge has 3 O at 1.69 to 1.70 Å and 1 O at 1.88 Å, and lies on a site of Si, which in the perfect crystal has 4 neighbours at a mean 1.61 Å. One H lies between the sites, with 1 O at 0.99 Å. The host's other largest moves are O by 0.39 Å.", "nearest_atoms_Å": ["Ge 0.59 0.93 -0.56", "H -0.65 -0.88 0.50", "O -0.65 0.10 0.59", "O 1.99 1.24 0.34", "O -0.16 2.38 -1.01", "O 0.65 -0.27 -1.76"]}, "Bader_charges_and_volumes_in_HSE06": "Ge +2.63 e and 7.7 Å³; H +0.68 e and 1.7 Å³; the perfect host's O -1.68 e and 18.2 Å³; the perfect host's Si +3.35 e and 2.7 Å³", "elastic_dipole_eV": {"HSE06": [1.3, -1.4, 0.4, -0.4, -0.1, -0.1], "DD-r²SCAN": [1.4, -1.3, 0.7, -0.4, 0.1, -0.2], "r²SCAN": [1.5, -1.4, 0.9, -0.2, 0.1, -0.2]}, "relaxation_volume_Å3": {"HSE06": 0.3, "DD-r²SCAN": 1.0, "r²SCAN": 1.3}, "relaxation_volume_with_the_Fermi_level_at_the_conduction_band_Å3": {"HSE06": 17.1, "DD-r²SCAN": 21.7, "r²SCAN": 16.2}, "slopes_of_the_formation_energy": {"meV_per_%_of_biaxial_strain": {"(0 0 1)": {"HSE06": 2, "DD-r²SCAN": 0, "r²SCAN": 1}}, "meV_per_%_of_strain_under_uniaxial_stress": {"[1 0 0]": {"HSE06": -15, "DD-r²SCAN": -17, "r²SCAN": -18}, "[1 1 0]": {"HSE06": 9, "DD-r²SCAN": 11, "r²SCAN": 12}, "[0 1 0]": {"HSE06": 8, "DD-r²SCAN": 6, "r²SCAN": 7}}}}, {"charge": -1, "net_spin_μB": 0, "structure_in_HSE06": {"point_group_within_0.1_Å": "1", "in_words": "One H lies between the sites, with 1 O at 0.98 Å. One Ge lies between the sites, with 3 O at 1.86 to 1.88 Å. One O has 1 H at 0.98 Å and 1 Si at 1.59 Å, and lies 0.48 Å from a site of O, which in the perfect crystal has 2 neighbours at a mean 1.61 Å. A site of Si, which in the perfect crystal has 4 neighbours at a mean 1.61 Å, is empty, with 3 O at 1.55 to 1.70 Å and 1 O at 1.98 Å from its middle. The host's other largest moves are O by 0.48 Å, O by 0.36 Å, O by 0.35 Å and O by 0.31 Å.", "nearest_atoms_Å": ["O -0.18 1.44 -0.62", "H -0.43 0.75 0.03", "Ge 0.32 -1.71 0.68", "O -1.09 -0.51 0.90", "Si -1.22 1.80 -1.77", "O 1.63 -0.39 0.92", "O 0.35 -1.57 -1.18", "O 2.46 -2.04 2.81", "O -3.62 0.01 0.94"]}, "Bader_charges_and_volumes_in_HSE06": "H +0.67 e and 1.3 Å³; Ge +1.40 e and 16.3 Å³; O -1.50 e and 18.7 Å³", "elastic_dipole_eV": {"HSE06": [9.4, 7.5, 5.0, -2.9, 0.4, -3.0], "DD-r²SCAN": [11.0, 8.3, 5.7, -2.5, 0.3, -2.9], "r²SCAN": [11.2, 8.2, 5.8, -1.7, 0.5, -2.7]}, "relaxation_volume_Å3": {"HSE06": 37.4, "DD-r²SCAN": 38.0, "r²SCAN": 36.3}, "relaxation_volume_with_the_Fermi_level_at_the_conduction_band_Å3": {"HSE06": 20.6, "DD-r²SCAN": 17.4, "r²SCAN": 21.4}, "slopes_of_the_formation_energy": {"meV_per_%_of_biaxial_strain": {"(0 0 1)": {"HSE06": -162, "DD-r²SCAN": -184, "r²SCAN": -181}}, "meV_per_%_of_strain_under_uniaxial_stress": {"[1 0 0]": {"HSE06": -99, "DD-r²SCAN": -105, "r²SCAN": -99}, "[1 1 0]": {"HSE06": -39, "DD-r²SCAN": -36, "r²SCAN": -35}, "[0 1 0]": {"HSE06": -95, "DD-r²SCAN": -95, "r²SCAN": -92}}}}], "levels": [{"transition": "(+1/-1)", "above_the_valence_band_eV": {"HSE06": 4.62, "DD-r²SCAN": 6.61, "r²SCAN": 3.82}, "growth_of_its_distance_from_the_valence_band_meV_per_GPa": {"HSE06": 116, "DD-r²SCAN": 115, "r²SCAN": 109}, "growth_of_its_distance_from_the_conduction_band_meV_per_GPa": {"HSE06": -11, "DD-r²SCAN": 14, "r²SCAN": -16}}], "agreement_of_the_methods": "Each of the defect's volumes and slopes has 3 methods. Of the 12 that aren't close to zero, they differ on the sign of 1 (the shift of (+1/-1) from the conduction band), and their range is a median 14% of the largest size. They agree on the order of the charges' volumes.", "series_in_HSE06": {"hydrostatic_pressure": {"volume_change_%": [-1.5, 0.0, 1.5], "pressure_GPa": [0.52, 0.0, -0.45], "band_gap_eV": [7.754, 7.702, 7.649], "charge_+1": {"change_in_formation_energy_meV": [1, 0, 4], "the_same_at_the_conduction_band_meV": [53, 0, -50], "mean_distance_from_Ge_to_its_4_nearest_O_Å": [1.743, 1.743, 1.744], "mean_distance_from_H_to_its_1_nearest_O_Å": [0.988, 0.987, 0.986]}, "charge_-1": {"change_in_formation_energy_meV": [116, 0, -112], "mean_distance_from_H_to_its_1_nearest_O_Å": [0.977, 0.977, 0.977], "mean_distance_from_Ge_to_its_3_nearest_O_Å": [1.868, 1.87, 1.873]}, "(+1/-1)_above_the_valence_band_eV": [4.675, 4.56]}, "biaxial_strain_on_(0 0 1)": {"strain_%": [-2.0, -1.0, 0.0, 1.0, 2.0], "stress_GPa": [-1.82, -0.88, 0.0, 0.78, 1.53], "volume_change_per_unit_strain": 1.85, "band_gap_eV": [7.834, 7.768, 7.702, 7.633, 7.55], "rise_of_the_valence_top_beyond_its_mean_slope_meV": [-1, -1, 0, 4, 21], "charge_+1": {"change_in_formation_energy_meV": [-6, -2, 0, 5, 24], "the_same_at_the_conduction_band_meV": [125, 63, 0, -64, -128], "mean_distance_from_Ge_to_its_4_nearest_O_Å": [1.742, 1.743, 1.743, 1.744, 1.744], "mean_distance_from_H_to_its_1_nearest_O_Å": [0.992, 0.989, 0.987, 0.984, 0.982]}, "charge_-1": {"change_in_formation_energy_meV": [342, 167, 0, -161, -325], "mean_distance_from_H_to_its_1_nearest_O_Å": [0.977, 0.977, 0.977, 0.978, 0.979], "mean_distance_from_Ge_to_its_3_nearest_O_Å": [1.867, 1.868, 1.87, 1.873, 1.877]}}, "uniaxial_stress_along_[1 0 0]_unless_another_is_named": {"strain_%": [-1.0, 0.0, 1.0], "stress_GPa": [-0.8, 0.0, 0.8], "volume_change_per_unit_strain": 0.89, "band_gap_eV": [7.733, 7.702, 7.657], "rise_of_the_valence_top_beyond_its_mean_slope_meV": [0, 0, 13], "charge_+1": {"direction": ["[1 1 0]", null, "[1 0 0]"], "change_in_formation_energy_meV": [-10, 0, -1], "the_same_at_the_conduction_band_meV": [20, 0, -46], "mean_distance_from_Ge_to_its_4_nearest_O_Å": [1.743, 1.743, 1.744], "mean_distance_from_H_to_its_1_nearest_O_Å": [0.988, 0.987, 0.987]}, "charge_-1": {"direction": ["[1 1 0]", null, "[1 0 0]"], "change_in_formation_energy_meV": [41, 0, -110], "mean_distance_from_H_to_its_1_nearest_O_Å": [0.977, 0.977, 0.977], "mean_distance_from_Ge_to_its_3_nearest_O_Å": [1.87, 1.87, 1.873]}}}, "run_times": ["HSE06 relaxation and search for lower states of the perfect supercell, in the DFT code (144 atoms): 24 s on one H200.", "HSE06 relaxation and search for lower states, in the DFT code, 2 runs (145 atoms): 27 to 38 s each on one H100.", "HSE06 relaxations and searches for lower states under strain of the perfect supercell, in the DFT code, 2 runs (144 atoms): 36 to 37 s each on one H100.", "HSE06 relaxations and searches for lower states under strain of the perfect supercell, in the DFT code, 2 runs (144 atoms): 39 to 68 s each on one H200.", "HSE06 relaxations and searches for lower states under strain, in the DFT code, 2 runs (145 atoms): 203 to 232 s each on one H100.", "DD-r²SCAN relaxation and search for lower states of the perfect supercell, in the DFT code (144 atoms): 47 s on one H200.", "DD-r²SCAN relaxation and search for lower states, in the DFT code, 2 runs (145 atoms): 40 to 51 s each on one H100.", "r²SCAN relaxation and search for lower states of the perfect supercell, in the DFT code (144 atoms): 97 s on 8 vCPUs (AMD EPYC).", "r²SCAN relaxation and search for lower states, in the DFT code, 2 runs (145 atoms): 105 to 147 s each on 8 vCPUs (AMD EPYC)."]}